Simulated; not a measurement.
{"title": "A molecule breaks one of a surface atom's bonds (the etchant: CHF₃; the proton's relay: none; the surface: amorphous Si₃N₄ with 4.3 F and 4.3 NH per nm²; the site: 2; the bond: to *N (a back bond); the atom's end groups: F₂; the atom's bonds to the solid: 2; the earlier steps: 1 × HF)", "sort": "a molecule breaks one of a surface atom's bonds", "series": [{"series": "A molecule breaks one of a surface atom's bonds (the proton's relay: none; the surface: amorphous Si₃N₄ with 4.3 F and 4.3 NH per nm²; the site: 2; the bond: to *N (a back bond); the atom's end groups: F₂; the atom's bonds to the solid: 2; the earlier steps: 1 × HF)", "what_changes": "the etchant", "here": "CHF₃"}, {"series": "A molecule breaks one of a surface atom's bonds (the etchant: CHF₃; the proton's relay: none; the atom's end groups: F₂; the atom's bonds to the solid: 2; the earlier steps: 1 × HF; the kind of bond: one to the solid)", "what_changes": "the surface and its site", "here": "amorphous Si₃N₄ with 4.3 F and 4.3 NH per nm²; site 2; (*N)₂SiF₂; bond to *N (a back bond)"}, {"series": "A molecule breaks one of a surface atom's bonds (the etchant: CHF₃; the proton's relay: none; the surface: amorphous Si₃N₄ with 4.3 F and 4.3 NH per nm²; the site: 2; the atom's end groups at first: F; the kind of bond: one to the solid; the earlier steps' gas: HF)", "what_changes": "the number of earlier steps on that atom", "here": "1, (*N)₂SiF₂, bond to *N (a back bond)"}], "method": "The structures were to be converged with r²SCAN+rVV10 on a slab, in VASP 6.6.1, after any search for them with a learned potential.", "no_result": "The potential found no product of an earlier step that holds together. ", "run_times": ["search for the lowest product with the learned potential PET-MAD and D3(BJ), 2 runs (97 atoms): 354 to 442 s each on 16 vCPUs (AMD EPYC, Intel Xeon)."]}